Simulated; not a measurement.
{"material": "Im-3m Fe(100) on I-42m Cu₂CdGeTe₄(001)", "family": "metals on semiconductors and insulators", "design": {"substrate": "Cu2CdGeTe4", "film": "Fe", "fit": 1}, "method": "One abrupt interface between two stoichiometric slabs in vacuum, at 0 K, with the film strained to the substrate. Indices are on the axes of each space group's standard setting. Each crystal was relaxed beforehand in r²SCAN+rVV10 in VASP. The learned potential PET-MAD ranked its faces and endings, and with D3 chose the arrangement, and but for magnetic metals and some other magnets set the film's thinning and inner displacements and each slab's far face, which DFT holds as they are. r²SCAN+rVV10 in our DFT code (PAW, 480 eV, dipole correction) relaxed up to 6 Å on each side of the interface, and the same atoms of each slab alone, for up to three pairs of endings. The values are those of the pair with the highest work of separation less the cost of its two cuts, which is the potential's less what the bare slabs gain in DFT. Band edges are those of the unstrained bulk crystals in HSE06, plus any spin–orbit shift from r²SCAN in VASP, lined up by the atoms' potentials in each slab's middle, and followed to the interface along any field there.", "check_against_measurements": {"summary": "The barriers were compared with published measurements on 249 pairs, whatever face was measured and with a pair's two barriers related by its measured gap, and were 0.45 eV off for electrons and 0.53 for holes (root mean square), with the largest misses on wide gaps. Their differences between two substrates under one metal beat predicting none, though for electrons only narrowly without the gaps of over 5 eV, but those between two metals on one substrate didn't: they were 0.44 eV off against 0.38, though 70% of those measured at 0.2 eV or more had the right sign. The works were compared with those of 62 pairs, mostly from liquid drops on ceramics or glass and then raised by 28% (the median by which the solid metals' calculated surface energies exceed their liquids' measured surface tensions), and were 0.76 J/m² too high on average, most of all on nitrides, SiC and diamond, and their differences were worse than predicting none (1.04 against 0.54 J/m²). The dipole is unchecked. Where two metals' barriers were calculated to differ by 0.65 eV or more, the measured difference was typically a third of that, so a ranking of metals is the calculation's, and may not hold in real contacts. The 25 electron barriers that were calculated at 0.6 eV or less, with 1.5 eV or more for holes, were 0.5 eV too low on average. About a fifth of the library was added after this comparison: most of its magnets, ordered alloys and semimetals, every crystal of over 24 atoms, and those with Pr, Nd or a noble gas. Eleven electron barriers with those metals, seven of them Cr's, were then 0.77 eV off, or 0.43 without Cr on BN, which was 2.2 eV too low. Three more were stopped unfinished.", "properties": {"electron barrier": {"bar": "missed, with an error in a change of substrate of 0.63 eV, against a bar of 0.40 and 1.31 for predicting no change", "least_change_taken_as_resolved": "0.65 eV"}, "hole barrier": {"bar": "missed, with an error in a change of substrate of 0.80 eV, against a bar of 0.40 and 1.71 for predicting no change", "least_change_taken_as_resolved": "0.8 eV"}}, "failed": {"a barrier's change between two metals on one substrate": "an error of 0.44 eV, against a bar of 0.40 and 0.38 for predicting no change", "work of separation": "an error in a change of 1.04 J/m², against a bar of 0.45 and 0.54 for predicting no change"}}, "warnings": ["Spin–orbit coupling may close or invert Cu₂CdGeTe₄'s gap, which these edges don't allow for, so they may be out by a few tenths of an eV.", "Nothing tests how far the two crystals would react in time, or whether this interface could be grown. Other faces, endings or oxygen contents can give very different values."], "caution": "Some of these results are doubtful; see the notes after them.", "substrate": {"formula": "Cu2CdGeTe4", "space_group": "I-42m", "lattice_lengths_A": [6.153, 6.153, 11.938], "face": "(001)", "cells_in_the_ending": 1, "outer_planes_before_relaxing": "Cu, Te₂ at 1.3 Å, CdGe at 3.0 Å (the cut goes through a plane of Cu₂, and leaves it partly filled, with Cu)", "on_the_relaxed_bare_face": "each element's outermost atom lies at a depth of 0.0 Å for Cu, 0.1 Å for Te, 1.7 Å for Cd and 1.8 Å for Ge", "hse06_gap_eV": 0.53, "r2scan_rvv10_gap_without_spin_orbit_coupling_eV": 0.16, "spin_orbit_coupling_included": true, "bare_ionisation_energy_eV": 4.84, "bare_electron_affinity_eV": 4.32}, "film": {"formula": "Fe", "space_group": "Im-3m", "lattice_lengths_A": [2.855, 2.855, 2.855], "face": "(100)", "cells_in_the_ending": 1, "outer_planes_before_relaxing": "Fe, Fe at 1.4 Å, Fe at 2.9 Å", "note": "The lattice lengths are the unstrained crystal's, and the bare levels the strained film's.", "bare_work_function_eV": 3.98}, "fit": "5 cells of Fe(100) on 1 of Cu₂CdGeTe₄(001), with [012] along [100], in 37.9 Å² and 77 atoms; the film is strained by −3.6% and −3.6% in the plane and +4.0% along its normal", "values": {"electron_barrier_eV": 0.11, "hole_barrier_eV": 0.42, "work_of_separation_J_per_m2": 1.83, "shortest_distance_across_A": 2.41, "interface_dipole_eV": -0.44}, "standard_errors": {"electron_barrier_eV": 0.2, "hole_barrier_eV": 0.2, "interface_dipole_eV": 0.2}, "definitions": {"electron_barrier_eV": "The substrate's conduction edge less the Fermi level.", "hole_barrier_eV": "The Fermi level less the substrate's valence edge.", "work_of_separation_J_per_m2": "The energy to part the interface into two relaxed slabs, with the film still strained.", "shortest_distance_across_A": "The shortest distance between an atom of the substrate and one of the film.", "interface_dipole_eV": "How far joining raises the film's levels against the substrate's, from where a common vacuum level puts them.", "standard_errors": "Rough allowances for tied endings, a field in a slab, charge in r²SCAN's bands or a semimetal's gap on the k-mesh. They aren't statistical, and leave out the method's own error."}, "search": ["the learned potential PET-MAD, with D3's dispersion, relaxed 32 placings, and has a work of separation of 3.36 J/m² for this one", "Cu₂CdGeTe₄ ends, before relaxing and in one cell of its face, in Cu, Te₂ at 1.3 Å, CdGe at 3.0 Å (the cut goes through a plane of Cu₂, and leaves it partly filled, with Cu)", "the potential has no spin, and was given Cr in place of Fe", "in the search, ferromagnetic Fe kept its bulk's structure throughout"], "other_endings": [], "bonding": "shortest distance across 2.41 Å (Fe–Ge, the film's atom first); contacts within 1.17 times their covalent radii and 0.7 Å of both atoms' shortest: Fe–Ge 10.6 per nm² at 2.41–2.74 Å, Fe–Te 21.1 per nm² at 2.52–2.96 Å, Fe–Cu 10.6 per nm² at 2.56–2.72 Å", "structure": {"cell_A": [[6.153, 0.0, 0.0], [0.0, 6.153, 0.0], [0.0, 0.0, 48.0]], "symbols": "Cu Te Te Cd Ge Te Te Cu Cu Te Te Cd Ge Te Te Cu Cu Te Te Cd Ge Te Te Cu Cu Te Te Cd Ge Te Te Cu Fe Fe Fe Fe Fe Fe Fe Fe Fe Fe Fe Fe Fe Fe Fe Fe Fe Fe Fe Fe Fe Fe Fe Fe Fe Fe Fe Fe Fe Fe Fe Fe Fe Fe Fe Fe Fe Fe Fe Fe Fe Fe Fe Fe Fe", "substrate_atoms": 32, "positions_from_the_learned_potential_A": [[3.08, 0.03, 6.89], [1.26, 4.59, 6.93], [4.93, 1.58, 6.93], [3.07, 3.07, 8.5], [6.15, 6.15, 8.62], [4.67, 4.69, 10.23], [1.47, 1.46, 10.23], [0.0, 3.08, 11.56], [3.08, 0.0, 11.56], [4.53, 1.63, 12.9], [1.63, 4.53, 12.9], [0.0, 0.0, 14.55], [3.08, 3.08, 14.55], [1.63, 1.63, 16.19], [4.53, 4.53, 16.19], [3.08, 0.0, 17.53], [0.0, 3.08, 17.53], [1.45, 4.7, 18.87], [4.7, 1.45, 18.87], [3.08, 3.08, 20.51], [0.0, 0.0, 20.51], [4.7, 4.7, 22.16], [1.45, 1.45, 22.16], [0.0, 3.08, 23.5], [3.08, 0.0, 23.5], [4.42, 1.92, 25.05], [1.95, 4.17, 24.84], [6.0, 5.92, 24.59], [1.87, 3.74, 27.63], [1.0, 0.5, 27.39], [4.38, 5.18, 27.41], [5.54, 2.69, 27.48], [2.58, 5.79, 41.11], [1.96, 3.95, 39.63], [2.58, 5.79, 38.14], [1.96, 3.95, 36.66], [2.58, 5.79, 35.17], [1.96, 3.95, 33.69], [2.58, 5.79, 32.21], [1.96, 3.95, 30.72], [2.58, 5.79, 29.24], [3.81, 3.33, 41.11], [3.19, 1.48, 39.63], [3.81, 3.33, 38.14], [3.19, 1.48, 36.66], [3.81, 3.33, 35.17], [3.19, 1.48, 33.69], [3.81, 3.33, 32.21], [3.19, 1.48, 30.72], [3.81, 3.33, 29.24], [0.11, 4.56, 41.11], [5.65, 2.71, 39.63], [0.11, 4.56, 38.14], [5.65, 2.71, 36.66], [0.11, 4.56, 35.17], [5.65, 2.71, 33.69], [0.11, 4.56, 32.21], [5.65, 2.71, 30.72], [0.11, 4.56, 29.24], [1.35, 2.1, 41.11], [0.73, 0.25, 39.63], [1.35, 2.1, 38.14], [0.73, 0.25, 36.66], [1.35, 2.1, 35.17], [0.73, 0.25, 33.69], [1.35, 2.1, 32.21], [0.73, 0.25, 30.72], [1.35, 2.1, 29.24], [5.04, 0.87, 41.11], [4.42, 5.18, 39.63], [5.04, 0.87, 38.14], [4.42, 5.18, 36.66], [5.04, 0.87, 35.17], [4.42, 5.18, 33.69], [5.04, 0.87, 32.21], [4.42, 5.18, 30.72], [5.04, 0.87, 29.24]], "relaxed_positions_A": [[3.08, 0.03, 6.89], [1.26, 4.59, 6.93], [4.93, 1.58, 6.93], [3.07, 3.07, 8.5], [6.15, 6.15, 8.62], [4.67, 4.69, 10.23], [1.47, 1.46, 10.23], [0.0, 3.08, 11.56], [3.08, 0.0, 11.56], [4.53, 1.63, 12.9], [1.63, 4.53, 12.9], [0.0, 0.0, 14.55], [3.08, 3.08, 14.55], [1.63, 1.63, 16.19], [4.53, 4.53, 16.19], [3.08, 0.0, 17.53], [0.0, 3.08, 17.53], [1.45, 4.7, 18.87], [4.7, 1.45, 18.87], [3.08, 3.08, 20.51], [0.0, 0.0, 20.51], [4.7, 4.7, 22.16], [1.45, 1.45, 22.16], [0.0, 3.08, 23.5], [3.08, 0.0, 23.5], [4.48, 1.86, 25.07], [1.98, 4.14, 24.82], [6.05, 5.86, 24.69], [1.82, 3.77, 27.79], [1.06, 0.59, 27.5], [4.36, 5.01, 27.48], [5.58, 2.68, 27.59], [2.58, 5.79, 41.34], [1.96, 3.94, 39.85], [2.58, 5.79, 38.37], [1.96, 3.94, 36.89], [2.58, 5.79, 35.4], [1.96, 3.94, 33.91], [2.59, 5.78, 32.4], [1.97, 3.96, 30.88], [2.63, 5.85, 29.37], [3.81, 3.33, 41.34], [3.19, 1.48, 39.85], [3.81, 3.33, 38.37], [3.19, 1.48, 36.89], [3.81, 3.33, 35.4], [3.19, 1.48, 33.91], [3.8, 3.33, 32.4], [3.2, 1.46, 30.92], [3.76, 3.14, 29.33], [0.12, 4.56, 41.34], [5.65, 2.71, 39.85], [0.12, 4.56, 38.37], [5.65, 2.71, 36.89], [0.12, 4.56, 35.4], [5.65, 2.71, 33.9], [0.12, 4.56, 32.39], [5.61, 2.73, 30.89], [0.09, 4.63, 29.33], [1.35, 2.1, 41.34], [0.73, 0.25, 39.85], [1.35, 2.1, 38.37], [0.73, 0.25, 36.89], [1.35, 2.1, 35.4], [0.73, 0.25, 33.9], [1.34, 2.11, 32.39], [0.74, 0.27, 30.92], [1.31, 2.13, 29.48], [5.04, 0.87, 41.34], [4.42, 5.17, 39.85], [5.04, 0.87, 38.37], [4.42, 5.17, 36.89], [5.04, 0.87, 35.4], [4.43, 5.18, 33.9], [5.04, 0.86, 32.4], [4.43, 5.16, 30.89], [5.03, 0.83, 29.3]], "largest_force_eV_per_A": 0.066}, "notes_on_the_results": {"known_limit": "Against measurements of liquid metals on crystals with a gap, this method's works of separation did worse than predicting no change. They are those of ideal, clean faces, and can be many times the measured ones, above all on diamond, SiC and nitrides. Our DFT code often warns that a k-mesh, which is shifted off Γ, lacks the crystal's symmetry. For 107 bulk crystals with that warning, the HSE06 gaps were within 0.1 eV of VASP's. Its effect on the slabs is untested. ", "warnings": ["Cu₂CdGeTe₄'s bare levels, and so the dipole, are those of its partly filled plane, and may be far from a real surface's. So may the line-up, where the crystals hardly bond.", "The Fermi level has reached r²SCAN's own conduction band, whose carriers hold it back, so the barriers are less sure. The edges are read just behind the relaxed atoms.", "The joined cell has rearranged, moving an atom of Cu in Cu₂CdGeTe₄ by 2.0 Å, and another search could end elsewhere.", "Alone, the slab of Cu₂CdGeTe₄ has rearranged, moving an atom of Cu by 1.3 Å. Its bare levels are that slab's, and the work is measured against it."]}, "run_times": ["structure search with the learned potential PET-MAD and D3 (77 atoms): 168 s on 16 vCPUs (AMD EPYC).", "r²SCAN+rVV10 potentials and edges of a bulk crystal in our DFT code (8 atoms): 7 s on 16 vCPUs (AMD EPYC).", "HSE06 band edges of a bulk crystal in our DFT code (8 atoms): 37 s on 16 vCPUs (AMD EPYC).", "r²SCAN+rVV10 relaxation of a slab in our DFT code, 3 runs (32 to 77 atoms): 83 to 3,805 s each on 16 vCPUs (Intel Xeon).", "r²SCAN+rVV10 single point of a slab in our DFT code, 3 runs (32 to 77 atoms): 63 to 1,691 s each on 16 vCPUs (Intel Xeon)."]}